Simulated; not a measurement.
{"series": "Diffusion of Sn in place of Ti, with one Ti vacancy, along grain boundaries of TiSi2 (C54)", "what_changes": "the boundary", "about": "These values are gathered from the members' own records, and the series may have further members that aren't given here. A pair of members is compared in the methods that have both. The methods disagree on it if two put it in opposite orders, each by more than any stated margin, and it's otherwise too close to tell if one is within that margin. Signs are counted likewise. A percentage is null where the mean size is within the margin. Agreement between methods doesn't show that they're right.", "quantities": [{"quantity": "migration barrier in the easiest direction, in eV", "methods_and_checks": ["r²SCAN forms and saddles in the DFT code, from a learned potential's search, with the other methods as single points on those structures, scaled to their own lattices. They're at 0 K, with one defect in a small periodic cell. Each migration barrier counts from the lowest state in its own cell, so a boundary that binds the mover can have a higher one than the crystal and still carry more. A migration barrier leaves out the cost of forming the defect. Antisites weren't sought beside a guest, while one of the host's own defects stands for any small group that was found with that atom less or more. Too few measurements could be compared to pass or fail our migration barriers in conducting compounds. The mean error of r²SCAN was 1.56 eV for 3 loosely measured activation energies of guests in films of TiN (205% of their size, with all of ours too high). Such measurements disagree widely, and a film may have open gaps between its grains."], "members": [{"member": "(011) twin boundary", "r²SCAN": 2.98, "RPBE": 2.76}, {"member": "(131) twin boundary", "note": "At the boundary its lowest form is Sn on Si and an empty site of Ti, which in r²SCAN is 0.06 eV under the lowest listed one with no antisite. For Sn in place of Ti, with one Ti vacancy, at the boundary: in this narrow cell it can travel through its periodic image, by a closed row of displaced atoms or by leaving a part of itself behind, which is no lone defect's route. Such forms, and the hops whose proposed paths do so, were set aside. For Sn in place of Ti, with one Ti vacancy, at the boundary: its lowest form has an atom on another element's site, and might come apart. Such forms weren't sought systematically, so other cells may have one that was missed. In r²SCAN, at the relaxations' settings, it lies 0.06 eV under the lowest relaxed form with none, from which its barriers would be that much lower. The relaxed hops of its routes don't pass that form, so its barriers assume equilibrium between the forms, and leaving it may take more. For Sn in place of Ti, with one Ti vacancy, at the boundary: its route along [10-1] passes a form with an atom on another element's site, and such routes weren't sought systematically. At the boundary a lone Ti vacancy's lowest route passes through antisites in r²SCAN. Those weren't sought systematically beside the guest, so the guest's barrier may be too high, and its values don't compare with that vacancy's.", "r²SCAN": 4.25, "RPBE": 4.1}, {"member": "(113) twin boundary", "note": "For Sn in place of Ti, with one Ti vacancy, at the boundary: its route along [1-10] passes a form with an atom on another element's site, and such routes weren't sought systematically. At the boundary a lone Ti vacancy's lowest route passes through antisites in r²SCAN. Those weren't sought systematically beside the guest, so the guest's barrier may be too high, and its values don't compare with that vacancy's.", "r²SCAN": 3.43, "RPBE": 3.35}], "agreement": {"margin": 0.05, "all methods": {"on_each_member's_sign": {"agree": 3, "disagree": 0}, "on_each_pair's_order": {"agree": 3, "disagree": 0}}, "RPBE against r²SCAN": {"on_each_member's_sign": {"agree": 3, "disagree": 0}, "on_each_pair's_order": {"agree": 3, "disagree": 0}, "mean_difference": -0.15, "mean_absolute_difference_as_percent_of_the_mean_size": 4.2, "mean_absolute_difference_in_changes_between_members_as_percent_of_their_mean_size": 11.0}}}, {"quantity": "segregation energy of the lowest state, in eV (negative where it's bound)", "methods_and_checks": ["r²SCAN forms and saddles in the DFT code, from a learned potential's search, with the other methods as single points on those structures, scaled to their own lattices. They're at 0 K, with one defect in a small periodic cell. Each migration barrier counts from the lowest state in its own cell, so a boundary that binds the mover can have a higher one than the crystal and still carry more. A migration barrier leaves out the cost of forming the defect. Antisites weren't sought beside a guest, while one of the host's own defects stands for any small group that was found with that atom less or more. Too few measurements could be compared to pass or fail our migration barriers in conducting compounds. The mean error of r²SCAN was 1.56 eV for 3 loosely measured activation energies of guests in films of TiN (205% of their size, with all of ours too high). Such measurements disagree widely, and a film may have open gaps between its grains. "], "members": [{"member": "(011) twin boundary", "r²SCAN": -1.29, "RPBE": -1.17}, {"member": "(131) twin boundary", "note": "At the boundary its lowest form is Sn on Si and an empty site of Ti, which in r²SCAN is 0.06 eV under the lowest listed one with no antisite. For Sn in place of Ti, with one Ti vacancy, at the boundary: in this narrow cell it can travel through its periodic image, by a closed row of displaced atoms or by leaving a part of itself behind, which is no lone defect's route. Such forms, and the hops whose proposed paths do so, were set aside. For Sn in place of Ti, with one Ti vacancy, at the boundary: its lowest form has an atom on another element's site, and might come apart. Such forms weren't sought systematically, so other cells may have one that was missed. In r²SCAN, at the relaxations' settings, it lies 0.06 eV under the lowest relaxed form with none, from which its barriers would be that much lower. The relaxed hops of its routes don't pass that form, so its barriers assume equilibrium between the forms, and leaving it may take more. For Sn in place of Ti, with one Ti vacancy, at the boundary: its route along [10-1] passes a form with an atom on another element's site, and such routes weren't sought systematically. At the boundary a lone Ti vacancy's lowest route passes through antisites in r²SCAN. Those weren't sought systematically beside the guest, so the guest's barrier may be too high, and its values don't compare with that vacancy's.", "r²SCAN": -1.89, "RPBE": -1.78}, {"member": "(113) twin boundary", "note": "For Sn in place of Ti, with one Ti vacancy, at the boundary: its route along [1-10] passes a form with an atom on another element's site, and such routes weren't sought systematically. At the boundary a lone Ti vacancy's lowest route passes through antisites in r²SCAN. Those weren't sought systematically beside the guest, so the guest's barrier may be too high, and its values don't compare with that vacancy's.", "r²SCAN": -3.9, "RPBE": -3.51}], "agreement": {"margin": 0.05, "all methods": {"on_each_member's_sign": {"agree": 3, "disagree": 0}, "on_each_pair's_order": {"agree": 3, "disagree": 0}}, "RPBE against r²SCAN": {"on_each_member's_sign": {"agree": 3, "disagree": 0}, "on_each_pair's_order": {"agree": 3, "disagree": 0}, "mean_difference": 0.207, "mean_absolute_difference_as_percent_of_the_mean_size": 8.8, "mean_absolute_difference_in_changes_between_members_as_percent_of_their_mean_size": 10.7}}}, {"quantity": "migration barrier in the easiest direction less the perfect crystal's, in eV"}, {"quantity": "activation energy of that mover's dilute flux in the easiest direction less the perfect crystal's, in eV (with the segregation energy counted)", "methods_and_checks": ["r²SCAN forms and saddles in the DFT code, from a learned potential's search, with the other methods as single points on those structures, scaled to their own lattices. They're at 0 K, with one defect in a small periodic cell. Each migration barrier counts from the lowest state in its own cell, so a boundary that binds the mover can have a higher one than the crystal and still carry more. A migration barrier leaves out the cost of forming the defect. Antisites weren't sought beside a guest, while one of the host's own defects stands for any small group that was found with that atom less or more. Too few measurements could be compared to pass or fail our migration barriers in conducting compounds. The mean error of r²SCAN was 1.56 eV for 3 loosely measured activation energies of guests in films of TiN (205% of their size, with all of ours too high). Such measurements disagree widely, and a film may have open gaps between its grains. "], "members": [{"member": "(011) twin boundary", "r²SCAN": -2.46, "RPBE": -2.28}, {"member": "(131) twin boundary", "note": "At the boundary its lowest form is Sn on Si and an empty site of Ti, which in r²SCAN is 0.06 eV under the lowest listed one with no antisite. For Sn in place of Ti, with one Ti vacancy, at the boundary: in this narrow cell it can travel through its periodic image, by a closed row of displaced atoms or by leaving a part of itself behind, which is no lone defect's route. Such forms, and the hops whose proposed paths do so, were set aside. For Sn in place of Ti, with one Ti vacancy, at the boundary: its lowest form has an atom on another element's site, and might come apart. Such forms weren't sought systematically, so other cells may have one that was missed. In r²SCAN, at the relaxations' settings, it lies 0.06 eV under the lowest relaxed form with none, from which its barriers would be that much lower. The relaxed hops of its routes don't pass that form, so its barriers assume equilibrium between the forms, and leaving it may take more. For Sn in place of Ti, with one Ti vacancy, at the boundary: its route along [10-1] passes a form with an atom on another element's site, and such routes weren't sought systematically. At the boundary a lone Ti vacancy's lowest route passes through antisites in r²SCAN. Those weren't sought systematically beside the guest, so the guest's barrier may be too high, and its values don't compare with that vacancy's.", "r²SCAN": -1.8, "RPBE": -1.55}, {"member": "(113) twin boundary", "note": "For Sn in place of Ti, with one Ti vacancy, at the boundary: its route along [1-10] passes a form with an atom on another element's site, and such routes weren't sought systematically. At the boundary a lone Ti vacancy's lowest route passes through antisites in r²SCAN. Those weren't sought systematically beside the guest, so the guest's barrier may be too high, and its values don't compare with that vacancy's.", "r²SCAN": -4.62, "RPBE": -4.03}], "agreement": {"margin": 0.05, "all methods": {"on_each_member's_sign": {"agree": 3, "disagree": 0}, "on_each_pair's_order": {"agree": 3, "disagree": 0}}, "RPBE against r²SCAN": {"on_each_member's_sign": {"agree": 3, "disagree": 0}, "on_each_pair's_order": {"agree": 3, "disagree": 0}, "mean_difference": 0.34, "mean_absolute_difference_as_percent_of_the_mean_size": 11.5, "mean_absolute_difference_in_changes_between_members_as_percent_of_their_mean_size": 14.5}}}]}